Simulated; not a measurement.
{"formula": "FrTl2F7", "space_group": "Cmmm", "property": "effective masses", "method": {"name": "r²SCAN without spin–orbit coupling or phonons, as the bare bands' conductivity masses, averaged over each edge's carriers at 300 K", "program": "The DFT code and BoltzTraP2 26.3.1"}, "notes": ["A carrier's mass is the harmonic mean over directions.", "The distance to the next band is the least at one k-point, among the states within 0.1 eV of the edge.", "Spin–orbit coupling on its heavy atoms can change the masses markedly.", "Coordinates of k are in the reciprocal axes of the conventional cell.", "The remaining notes are on the crystal's structure and ground state.", "Nearly all the compounds of Fr from which the hull is built are copies of like elements' compounds, so a missing competing phase is likelier than usual.", "The gap of a halide in r²SCAN is typically 25 to 35% too narrow, by our tests.", "With spin–orbit coupling a gap in r²SCAN is usually too narrow, so it needn't be nearer the real one than the gap without."], "caution": "Some of these results are doubtful; see the notes after them.", "structure": {"cell": {"a": 6.847, "b": 11.731, "c": 4.401}, "sites": [["Fr", "2a", 0, 0, 0], ["Tl", "4j", 0, 0.3101, 0.5], ["F", "2c", 0.5, 0, 0.5], ["F", "4i", 0, 0.299, 0], ["F", "8q", 0.1891, 0.1486, 0.5]], "relaxed_in": "r²SCAN", "starting_structure": "a guess, made by putting other elements into another crystal's structure, with its cell estimated from like compounds, by learned potentials and a fit to DFT's volumes"}, "values": {"electron_mass_mₑ": 0.41, "electron_masses_by_direction_mₑ": {"along a": 0.35, "along c": 0.41, "along b": 0.47}, "electron_density_of_states_mass_mₑ": 0.4, "effective_density_of_conduction_states_at_300_K_per_cm3": 6.4e+18, "conduction_bottom_at": "Γ", "distance_to_the_next_conduction_band_eV": 2.46, "hole_mass_mₑ": 5.6, "hole_masses_by_direction_mₑ": {"along a": 4.5, "along b": 5.5, "along c": 7.4}, "hole_density_of_states_mass_mₑ": 12, "effective_density_of_valence_states_at_300_K_per_cm3": 1e+21, "valence_top_at": "zone-boundary point k = (0.5, 0.5, 0.5)", "distance_to_the_next_valence_band_eV": 0.0}, "ground_state": {"method": "r²SCAN", "program": "dft", "energy_above_hull_meV_per_atom": 0, "magnetic_order": "none"}, "notes_on_the_results": {"notes": ["HSE06 puts the valence top at zone-boundary point k = (0, 1, 0.5), so the holes' masses may differ from these."], "on_the_method": {"known_error": "We have no test on bands as narrow as its holes', whose masses depend strongly on the functional, and whose real carriers often hop as small polarons."}}, "run_times": {"this_property": ["r²SCAN single point with band energies, 2 runs (10 atoms, 48 k-points): 14 s (bands at 33 k-points) and 23 s (bands at 60 k-points) on 4 vCPUs (Intel Xeon).", "r²SCAN single point with band energies, 4 runs (10 atoms, 48 k-points): from 19 s (bands at 251 k-points) to 25 s (bands at 320 k-points) on 16 vCPUs (Intel Xeon), summing to 85 s.", "BoltzTraP2, band interpolation and Boltzmann transport (10 atoms, 6 bands, 594 irreducible k-points): 23 s on 4 vCPUs (AMD EPYC).", "Together these used 27 vCPU-minutes."]}}